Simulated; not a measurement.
{"formula": "Pt14CuGe", "space_group": "Cmmm", "property": "plasma frequency and Fermi velocity", "method": {"name": "r²SCAN", "program": "The DFT code and BoltzTraP2 26.3.1", "known_error": "In our tests on 28 metals, its plasma frequencies missed the measured ones by 13% in the median and were mostly too high, most of all in the magnets Fe and FeSn, at 1.7 and 2.6 times the measured."}, "notes": ["The sums over the Fermi surface are at 300 K, without spin–orbit coupling. The plasma frequency is Drude's, unscreened. All electrons are taken to have one mean free path λ, which isn't calculated. Correlations that make electrons heavier are left out."], "caution": "Some of these results are doubtful; see the notes after them.", "values": {"plasma_frequency_eV": 6.44, "rms_fermi_velocity_1e5_m_per_s": 5.23, "resistivity_times_mean_free_path_1e-16_ohm_m2": 6.86, "lowest_plasma_frequency_eV": 5.63, "highest_plasma_frequency_eV": 6.82, "resistivity_times_mean_free_path_along_best_axis_1e-16_ohm_m2": 6.15, "resistivity_times_mean_free_path_along_worst_axis_1e-16_ohm_m2": 8.74}, "structure": {"cell": {"a": 5.45, "b": 9.46, "c": 9.444}, "sites": [["Pt", "2a", 0, 0, 0], ["Pt", "2b", 0.5, 0, 0], ["Pt", "4e", 0.25, 0.25, 0], ["Pt", "4f", 0.25, 0.25, 0.5], ["Pt", "8n", 0, 0.2525, 0.2508], ["Pt", "8o", 0.2478, 0, 0.2647], ["Cu", "2c", 0.5, 0, 0.5], ["Ge", "2d", 0, 0, 0.5]], "relaxed_in": "r²SCAN", "starting_structure": "a guess, made by putting other elements into a known structure and scaling its cell"}, "ground_state": {"method": "r²SCAN", "program": "dft", "energy_above_hull_meV_per_atom": 45, "magnetic_order": "none"}, "notes_on_the_results": {"notes": ["The plasma frequency is 6.82 eV along b, 6.79 along a and 5.63 along c, with a root mean square of 6.44. On their own k-mesh, these sums have 0.88 states per eV and atom at the Fermi level.", "The resistivity times λ is 6.15 × 10⁻¹⁶ Ω m² along a, 6.23 along b and 8.74 along c, with a harmonic mean of 6.86.", "A check of the slopes at some points suggests that the interpolation makes the plasma frequency about 5% too low.", "The remaining notes are on the crystal's structure and ground state.", "The crystal's relaxation began in space group Amm2 with 16 atoms in the primitive cell, and ended within 0.03 Å of the higher symmetry of space group Cmmm."]}, "run_times": {"this_property": ["r²SCAN single point with band energies, 55 runs (16 atoms, 180 k-points): from 37 s (bands at 65 k-points) to 5.1 min (bands at 609 k-points) on 16 vCPUs, summing to 2.3 h.", "BoltzTraP2, band interpolation and Boltzmann transport, 5 runs (16 atoms): from 6 s (18 bands, 65 irreducible k-points) to 60 s (19 bands, 2,778 irreducible k-points) on 4 vCPUs (AMD EPYC), summing to 99 s.", "BoltzTraP2, band interpolation and Boltzmann transport, 2 runs (16 atoms, 19 bands): 3.1 min (7,515 irreducible k-points) and 15 min (15,834 irreducible k-points) on 32 vCPUs (AMD EPYC).", "Together these used 46 vCPU-hours."]}}